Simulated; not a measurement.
{"material": "P4mm PbTiO₃(100) on F-43m TiCoSb(110)", "family": "junctions of semiconductors and insulators", "design": {"substrate": "TiCoSb", "film": "PbTiO3", "fit": 1}, "method": "One abrupt interface between two stoichiometric slabs in vacuum, at 0 K, with the film strained to the substrate. Indices are on the axes of each space group's standard setting. Each crystal was relaxed beforehand in r²SCAN+rVV10 in VASP. The learned potential PET-MAD ranked its faces and endings, and with D3 chose the arrangement, and but for magnetic metals and some other magnets set the film's thinning and inner displacements and each slab's far face, which DFT holds as they are. r²SCAN+rVV10 in our DFT code (PAW, 480 eV, dipole correction) relaxed up to 6 Å on each side of the interface, and the same atoms of each slab alone, for up to three pairs of endings. The values are those of the pair with the highest work of separation less the cost of its two cuts, which is the potential's less what the bare slabs gain in DFT. Band edges are those of the unstrained bulk crystals in HSE06, plus any spin–orbit shift from r²SCAN in VASP, lined up by the atoms' potentials in each slab's middle, and followed to the interface along any field there.", "check_against_measurements": {"summary": "The valence offsets were compared with published measurements on 103 pairs, whatever face was measured, and the conduction offsets on 40, many of them derived from measured gaps. They were 0.91 and 0.93 eV off (root mean square). Half of the valence offsets were within 0.38 eV, but 19 missed by over 1 eV, and the worst by 3.9 eV. Sorted afterwards, those with a face that is said to be made neutral by a partly filled plane, or with a warning of a field, did no better than predicting no change, and those with a gap of over 6 eV were about 1.2 eV off. The work and the dipole are unchecked. About a fifth of the library was added after this comparison: most of its magnets, ordered alloys and semimetals, every crystal of over 24 atoms, and those with Pr, Nd or a noble gas.", "properties": {"valence offset": {"bar": "missed, with a mean error in a change of 0.92 eV, against a bar of 0.35 and 1.76 for predicting no change", "least_change_taken_as_resolved": "0.95 eV"}, "conduction offset": {"bar": "missed, with a mean error in a change of 0.70 eV, against a bar of 0.35 and 1.42 for predicting no change", "least_change_taken_as_resolved": "0.95 eV"}}}, "known_limit": "Our DFT code often warns that a k-mesh, which is shifted off Γ, lacks the crystal's symmetry. For 107 bulk crystals with that warning, the HSE06 gaps were within 0.1 eV of VASP's. Its effect on the slabs is untested.", "warnings": ["Nothing tests how far the two crystals would react in time, or whether this interface could be grown. Other faces, endings or oxygen contents can give very different values."], "caution": "Some of these results are doubtful; see the notes after them.", "substrate": {"formula": "TiCoSb", "space_group": "F-43m", "lattice_lengths_A": [5.84, 5.84, 5.84], "face": "(110)", "cells_in_the_ending": 1, "outer_planes_before_relaxing": "TiCoSb, TiCoSb at 2.1 Å", "on_the_relaxed_bare_face": "each element's outermost atom lies at a depth of 0.0 Å for Sb, 0.4 Å for Ti and 0.4 Å for Co", "hse06_gap_eV": 1.4, "r2scan_rvv10_gap_without_spin_orbit_coupling_eV": 1.21, "spin_orbit_coupling_included": true, "bare_ionisation_energy_eV": 4.84, "bare_electron_affinity_eV": 3.44}, "film": {"formula": "PbTiO3", "space_group": "P4mm", "lattice_lengths_A": [3.895, 3.895, 4.133], "face": "(100)", "cells_in_the_ending": 1, "outer_planes_before_relaxing": "TiO₂, PbO at 1.9 Å", "on_the_relaxed_bare_face": "each element's outermost atom lies at a depth of 0.0 Å for O, 0.2 Å for Ti and 1.8 Å for Pb", "note": "The lattice lengths are the unstrained crystal's, and the bare levels the strained film's.", "hse06_gap_eV": 2.86, "r2scan_rvv10_gap_without_spin_orbit_coupling_eV": 2.0, "spin_orbit_coupling_included": true, "bare_ionisation_energy_eV": 6.14, "bare_electron_affinity_eV": 3.29}, "fit": "3 cells of PbTiO₃(100) on 2 of TiCoSb(110), with [001] along [1-10], in 48.2 Å² and 141 atoms; the film is strained by −0.1% and −0.1% in the plane and +0.3% along its normal", "values": {"valence_offset_eV": -1.85, "conduction_offset_eV": -0.4, "work_of_separation_J_per_m2": 1.69, "shortest_distance_across_A": 1.93, "interface_dipole_eV": -0.55, "alignment": "staggered (type II), with the lower conduction edge in PbTiO₃ and the higher valence edge in TiCoSb"}, "standard_errors": {}, "definitions": {"valence_offset_eV": "The film's valence edge less the substrate's.", "conduction_offset_eV": "The film's conduction edge less the substrate's.", "work_of_separation_J_per_m2": "The energy to part the interface into two relaxed slabs, with the film still strained.", "shortest_distance_across_A": "The shortest distance between an atom of the substrate and one of the film.", "interface_dipole_eV": "How far joining raises the film's levels against the substrate's, from where a common vacuum level puts them."}, "search": ["the learned potential PET-MAD, with D3's dispersion, relaxed 32 placings of 2 pairs of endings, and has a work of separation of 1.87 J/m² for this one", "TiCoSb ends, before relaxing and in one cell of its face, in TiCoSb, TiCoSb at 2.1 Å", "PbTiO₃ ends, before relaxing and in one cell of its face, in TiO₂, PbO at 1.9 Å"], "other_endings": ["in the same DFT with PbTiO₃ ending in PbO, TiO₂ at 1.9 Å, which ranks 0.53 J/m² behind: valence offset −1.84 eV, conduction offset −0.39 eV, dipole −1.54 eV and work of separation 1.17 J/m², with a bare ionisation energy of 5.14 eV for PbTiO₃ and O–Ti nearest across (its joined cell's furthest atom, of O, moved 0.56 Å; less sure, for states deep in a bare slab's gap)"], "bonding": "shortest distance across 1.93 Å (O–Ti, the film's atom first); contacts within 1.17 times their covalent radii and 0.7 Å of both atoms' shortest: O–Ti 10.4 per nm² at 1.93–2.15 Å, O–Co 4.1 per nm² at 2.00 Å, Ti–Co 4.1 per nm² at 2.27–2.62 Å, Ti–Sb 4.1 per nm² at 3.25–3.34 Å", "structure": {"cell_A": [[4.129, 0.0, 0.0], [0.0, 11.679, 0.0], [0.0, 0.0, 53.76]], "symbols": "Ti Co Sb Ti Co Sb Ti Co Sb Ti Co Sb Ti Co Sb Ti Co Sb Ti Co Sb Ti Co Sb Ti Co Sb Ti Co Sb Ti Co Sb Ti Co Sb Ti Co Sb Ti Co Sb Ti Co Sb Ti Co Sb Ti Co Sb Ti Co Sb Ti Co Sb Ti Co Sb Ti Co Sb Ti Co Sb Pb O Ti O O Pb O Ti O O Pb O Ti O O Pb O Ti O O Pb O Ti O O Pb O Ti O O Pb O Ti O O Pb O Ti O O Pb O Ti O O Pb O Ti O O Pb O Ti O O Pb O Ti O O Pb O Ti O O Pb O Ti O O Pb O Ti O O", "substrate_atoms": 66, "positions_from_the_learned_potential_A": [[4.13, 11.59, 6.94], [2.06, 4.3, 6.98], [4.13, 2.81, 6.63], [2.07, 2.92, 8.79], [4.13, 1.41, 8.86], [2.06, 11.68, 8.9], [0.0, 11.67, 10.93], [2.06, 4.37, 10.95], [4.13, 2.91, 10.89], [2.06, 2.92, 12.97], [0.0, 1.46, 12.97], [2.06, 0.0, 12.97], [0.0, 0.0, 15.03], [2.06, 4.38, 15.03], [0.0, 2.92, 15.03], [2.06, 2.92, 17.1], [0.0, 1.46, 17.1], [2.06, 0.0, 17.1], [0.0, 0.0, 19.16], [2.06, 4.38, 19.16], [0.0, 2.92, 19.16], [2.06, 2.92, 21.23], [0.0, 1.46, 21.23], [2.06, 0.0, 21.23], [0.0, 0.01, 23.32], [2.06, 4.36, 23.27], [0.0, 2.91, 23.29], [2.08, 2.96, 25.34], [4.13, 1.44, 25.35], [2.06, 11.68, 25.41], [4.1, 11.63, 27.52], [2.1, 4.48, 27.4], [0.01, 2.97, 27.32], [4.13, 5.75, 6.94], [2.06, 10.14, 6.98], [4.13, 8.65, 6.63], [2.07, 8.76, 8.79], [4.13, 7.25, 8.86], [2.06, 5.84, 8.9], [0.0, 5.83, 10.93], [2.06, 10.21, 10.95], [4.13, 8.75, 10.89], [2.06, 8.76, 12.97], [0.0, 7.3, 12.97], [2.06, 5.84, 12.97], [0.0, 5.84, 15.03], [2.06, 10.22, 15.03], [0.0, 8.76, 15.03], [2.06, 8.76, 17.1], [0.0, 7.3, 17.1], [2.06, 5.84, 17.1], [0.0, 5.84, 19.16], [2.06, 10.22, 19.16], [0.0, 8.76, 19.16], [2.06, 8.76, 21.23], [0.0, 7.3, 21.23], [2.06, 5.84, 21.23], [0.0, 5.83, 23.28], [2.06, 10.23, 23.3], [4.12, 8.77, 23.24], [2.06, 8.74, 25.26], [0.0, 7.3, 25.22], [2.07, 5.86, 25.33], [0.02, 5.97, 28.14], [2.06, 10.28, 27.61], [4.11, 8.73, 27.21], [3.6, 9.81, 47.12], [2.22, 0.07, 47.13], [1.85, 0.07, 45.28], [0.08, 0.05, 45.27], [2.22, 9.8, 45.25], [3.76, 9.85, 43.25], [2.19, 0.05, 43.28], [1.87, 0.12, 41.34], [0.09, 0.01, 41.34], [2.18, 9.79, 41.34], [3.78, 9.88, 39.39], [2.19, 0.04, 39.39], [1.87, 0.12, 37.43], [0.09, 0.01, 37.44], [2.18, 9.79, 37.43], [3.78, 9.88, 35.48], [2.19, 0.04, 35.48], [1.88, 0.08, 33.55], [0.09, 0.03, 33.48], [2.2, 9.78, 33.5], [3.84, 9.79, 31.68], [2.19, 11.62, 31.57], [1.96, 0.15, 29.71], [0.02, 0.15, 29.43], [2.06, 9.76, 29.53], [3.6, 2.03, 47.12], [2.22, 3.96, 47.13], [1.85, 3.96, 45.28], [0.08, 3.95, 45.27], [2.22, 2.01, 45.25], [3.76, 2.06, 43.25], [2.19, 3.94, 43.28], [1.87, 4.01, 41.34], [0.09, 3.91, 41.34], [2.18, 2.0, 41.34], [3.78, 2.1, 39.39], [2.19, 3.93, 39.39], [1.87, 4.01, 37.43], [0.09, 3.91, 37.44], [2.18, 2.0, 37.43], [3.78, 2.1, 35.48], [2.19, 3.93, 35.48], [1.88, 4.01, 33.54], [0.08, 3.89, 33.55], [2.18, 2.0, 33.46], [3.78, 2.14, 31.66], [2.18, 4.1, 31.6], [1.86, 3.89, 29.59], [0.06, 4.49, 29.78], [2.06, 2.03, 29.81], [3.6, 5.92, 47.12], [2.22, 7.85, 47.13], [1.85, 7.86, 45.28], [0.08, 7.84, 45.27], [2.22, 5.9, 45.25], [3.76, 5.95, 43.25], [2.19, 7.84, 43.28], [1.87, 7.91, 41.34], [0.09, 7.8, 41.34], [2.18, 5.89, 41.34], [3.78, 5.99, 39.39], [2.19, 7.83, 39.39], [1.87, 7.91, 37.43], [0.09, 7.8, 37.44], [2.18, 5.89, 37.43], [3.78, 5.99, 35.48], [2.19, 7.83, 35.48], [1.88, 7.86, 33.56], [0.09, 7.92, 33.52], [2.11, 5.93, 33.6], [3.99, 5.91, 31.68], [2.13, 7.79, 31.5], [1.99, 7.89, 29.6], [0.06, 7.34, 29.76], [2.09, 5.97, 28.71]], "relaxed_positions_A": [[4.13, 11.59, 6.94], [2.06, 4.3, 6.98], [4.13, 2.81, 6.63], [2.07, 2.92, 8.79], [4.13, 1.41, 8.86], [2.06, 11.68, 8.9], [0.0, 11.67, 10.93], [2.06, 4.37, 10.95], [4.13, 2.91, 10.89], [2.06, 2.92, 12.97], [0.0, 1.46, 12.97], [2.06, 0.0, 12.97], [0.0, 0.0, 15.03], [2.06, 4.38, 15.03], [0.0, 2.92, 15.03], [2.06, 2.92, 17.1], [0.0, 1.46, 17.1], [2.06, 0.0, 17.1], [0.0, 0.0, 19.16], [2.06, 4.38, 19.16], [0.0, 2.92, 19.16], [2.06, 2.92, 21.23], [0.0, 1.46, 21.23], [2.06, 0.0, 21.23], [-0.0, 0.01, 23.33], [2.07, 4.36, 23.29], [0.0, 2.91, 23.29], [2.08, 2.96, 25.35], [4.13, 1.44, 25.36], [2.05, 11.68, 25.44], [4.1, 11.64, 27.54], [2.11, 4.5, 27.43], [0.02, 2.99, 27.35], [4.13, 5.75, 6.94], [2.06, 10.14, 6.98], [4.13, 8.65, 6.63], [2.07, 8.76, 8.79], [4.13, 7.25, 8.86], [2.06, 5.84, 8.9], [0.0, 5.83, 10.93], [2.06, 10.21, 10.95], [4.13, 8.75, 10.89], [2.06, 8.76, 12.97], [0.0, 7.3, 12.97], [2.06, 5.84, 12.97], [0.0, 5.84, 15.03], [2.06, 10.22, 15.03], [0.0, 8.76, 15.03], [2.06, 8.76, 17.1], [0.0, 7.3, 17.1], [2.06, 5.84, 17.1], [0.0, 5.84, 19.16], [2.06, 10.22, 19.16], [0.0, 8.76, 19.16], [2.06, 8.76, 21.23], [0.0, 7.3, 21.23], [2.06, 5.84, 21.23], [-0.0, 5.83, 23.28], [2.06, 10.23, 23.32], [4.13, 8.78, 23.25], [2.06, 8.74, 25.28], [-0.01, 7.31, 25.24], [2.06, 5.87, 25.34], [0.03, 5.95, 28.23], [2.06, 10.27, 27.64], [4.11, 8.74, 27.24], [3.6, 9.82, 47.17], [2.22, 0.07, 47.18], [1.86, 0.07, 45.33], [0.08, 0.06, 45.32], [2.22, 9.8, 45.3], [3.76, 9.85, 43.3], [2.2, 0.05, 43.32], [1.87, 0.12, 41.39], [0.1, 0.02, 41.39], [2.19, 9.79, 41.39], [3.78, 9.89, 39.43], [2.19, 0.04, 39.44], [1.87, 0.12, 37.48], [0.1, 0.02, 37.48], [2.19, 9.79, 37.48], [3.78, 9.89, 35.53], [2.19, 0.04, 35.53], [1.88, 0.07, 33.59], [0.09, 0.04, 33.52], [2.21, 9.79, 33.55], [3.83, 9.76, 31.7], [2.2, 11.62, 31.62], [1.95, 0.13, 29.76], [0.04, 0.16, 29.46], [2.07, 9.76, 29.57], [3.6, 2.03, 47.17], [2.22, 3.96, 47.18], [1.86, 3.97, 45.33], [0.08, 3.95, 45.32], [2.22, 2.01, 45.3], [3.76, 2.06, 43.3], [2.2, 3.95, 43.32], [1.87, 4.02, 41.39], [0.1, 3.91, 41.39], [2.19, 2.0, 41.39], [3.78, 2.1, 39.43], [2.19, 3.94, 39.44], [1.87, 4.02, 37.48], [0.1, 3.91, 37.48], [2.19, 2.0, 37.48], [3.78, 2.1, 35.53], [2.19, 3.94, 35.53], [1.88, 3.99, 33.57], [0.08, 3.9, 33.59], [2.19, 2.01, 33.49], [3.77, 2.11, 31.67], [2.18, 4.11, 31.62], [1.84, 3.88, 29.6], [0.06, 4.58, 29.78], [2.05, 2.02, 29.85], [3.6, 5.92, 47.17], [2.22, 7.86, 47.18], [1.86, 7.86, 45.33], [0.08, 7.84, 45.32], [2.22, 5.91, 45.3], [3.76, 5.95, 43.3], [2.2, 7.84, 43.32], [1.87, 7.91, 41.39], [0.1, 7.8, 41.39], [2.19, 5.9, 41.39], [3.78, 5.99, 39.43], [2.19, 7.83, 39.44], [1.87, 7.91, 37.48], [0.1, 7.8, 37.48], [2.19, 5.9, 37.48], [3.78, 5.99, 35.53], [2.19, 7.83, 35.53], [1.89, 7.86, 33.6], [0.09, 7.93, 33.57], [2.13, 5.93, 33.64], [4.0, 5.9, 31.76], [2.16, 7.81, 31.55], [1.98, 7.89, 29.65], [0.1, 7.37, 29.84], [2.11, 6.03, 28.72]], "largest_force_eV_per_A": 0.03}, "notes_on_the_results": {"warnings": ["Alone, the slab of TiCoSb has states deep in its gap, as a face that isn't fully reconstructed does. Its bare levels, the dipole and the work may therefore be far from a real surface's, and so may the line-up where the crystals hardly bond.", "The slab of PbTiO₃ carries a field, by which its levels are put 0.14 eV lower at the interface than in its middle. The values are less sure for that.", "The joined cell has next to no gap in r²SCAN, so the offsets depend on how the states there are filled."]}, "run_times": ["structure search with the learned potential PET-MAD and D3 (141 atoms): 265 s on 16 vCPUs (Intel Xeon).", "r²SCAN+rVV10 potentials and edges of a bulk crystal in our DFT code, 2 runs (3 to 5 atoms): 4 to 10 s each on 16 vCPUs (AMD EPYC, Intel Xeon).", "HSE06 band edges of a bulk crystal in our DFT code, 2 runs (3 to 5 atoms): 9 to 10 s each on 16 vCPUs (AMD EPYC).", "r²SCAN+rVV10 relaxation of a slab in our DFT code, 5 runs (66 to 141 atoms): 45 to 455 s each on 16 vCPUs (AMD EPYC, Intel Xeon).", "r²SCAN+rVV10 single point of a slab in our DFT code, 5 runs (66 to 141 atoms): 47 to 229 s each on 16 vCPUs (Intel Xeon)."]}